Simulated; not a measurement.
{"material": "P6₃/mmc V₂AlC(0001) on P6₃/mmc TlInS₂(0001)", "family": "metals on semiconductors and insulators", "design": {"substrate": "TlInS2", "film": "V2AlC", "fit": 1}, "method": "One abrupt interface between two stoichiometric slabs in vacuum, at 0 K, with the film strained to the substrate. Indices are on the axes of each space group's standard setting. Each crystal was relaxed beforehand in r²SCAN+rVV10 in VASP. The learned potential PET-MAD ranked its faces and endings, and with D3 chose the arrangement, and but for magnetic metals and some other magnets set the film's thinning and inner displacements and each slab's far face, which DFT holds as they are. r²SCAN+rVV10 in our DFT code (PAW, 480 eV, dipole correction) relaxed up to 6 Å on each side of the interface, and the same atoms of each slab alone, for up to three pairs of endings. The values are those of the pair with the highest work of separation less the cost of its two cuts, which is the potential's less what the bare slabs gain in DFT. Band edges are those of the unstrained bulk crystals in HSE06, plus any spin–orbit shift from r²SCAN in VASP, lined up by the atoms' potentials in each slab's middle, and followed to the interface along any field there.", "check_against_measurements": {"summary": "The barriers were compared with published measurements on 249 pairs, whatever face was measured and with a pair's two barriers related by its measured gap, and were 0.45 eV off for electrons and 0.53 for holes (root mean square), with the largest misses on wide gaps. Their differences between two substrates under one metal beat predicting none, though for electrons only narrowly without the gaps of over 5 eV, but those between two metals on one substrate didn't: they were 0.44 eV off against 0.38, though 70% of those measured at 0.2 eV or more had the right sign. The works were compared with those of 62 pairs, mostly from liquid drops on ceramics or glass and then raised by 28% (the median by which the solid metals' calculated surface energies exceed their liquids' measured surface tensions), and were 0.76 J/m² too high on average, most of all on nitrides, SiC and diamond, and their differences were worse than predicting none (1.04 against 0.54 J/m²). The dipole is unchecked. Where two metals' barriers were calculated to differ by 0.65 eV or more, the measured difference was typically a third of that, so a ranking of metals is the calculation's, and may not hold in real contacts. The 25 electron barriers that were calculated at 0.6 eV or less, with 1.5 eV or more for holes, were 0.5 eV too low on average. About a fifth of the library was added after this comparison: most of its magnets, ordered alloys and semimetals, every crystal of over 24 atoms, and those with Pr, Nd or a noble gas. Eleven electron barriers with those metals, seven of them Cr's, were then 0.77 eV off, or 0.43 without Cr on BN, which was 2.2 eV too low. Three more were stopped unfinished.", "properties": {"electron barrier": {"bar": "missed, with an error in a change of substrate of 0.63 eV, against a bar of 0.40 and 1.31 for predicting no change", "least_change_taken_as_resolved": "0.65 eV"}, "hole barrier": {"bar": "missed, with an error in a change of substrate of 0.80 eV, against a bar of 0.40 and 1.71 for predicting no change", "least_change_taken_as_resolved": "0.8 eV"}}, "failed": {"a barrier's change between two metals on one substrate": "an error of 0.44 eV, against a bar of 0.40 and 0.38 for predicting no change", "work of separation": "an error in a change of 1.04 J/m², against a bar of 0.45 and 0.54 for predicting no change"}}, "known_limit": "Against measurements of liquid metals on crystals with a gap, this method's works of separation did worse than predicting no change. They are those of ideal, clean faces, and can be many times the measured ones, above all on diamond, SiC and nitrides.", "warnings": ["Spin–orbit coupling may close or invert TlInS₂'s gap, which these edges don't allow for, so they may be out by a few tenths of an eV.", "Nothing tests how far the two crystals would react in time, or whether this interface could be grown. Other faces, endings or oxygen contents can give very different values."], "caution": "Some of these results are doubtful; see the notes after them.", "substrate": {"formula": "TlInS2", "space_group": "P6_3/mmc", "lattice_lengths_A": [3.842, 3.842, 14.867], "face": "(0001)", "cells_in_the_ending": 2, "outer_planes_before_relaxing": "Tl, S₂ at 2.3 Å", "on_the_relaxed_bare_face": "each element's outermost atom lies at a depth of 0.0 Å for Tl, 1.9 Å for S and 3.3 Å for In", "hse06_gap_eV": 0.78, "r2scan_rvv10_gap_without_spin_orbit_coupling_eV": 0.55, "spin_orbit_coupling_included": true, "bare_ionisation_energy_eV": 4.32, "bare_electron_affinity_eV": 3.54}, "film": {"formula": "V2AlC", "space_group": "P6_3/mmc", "lattice_lengths_A": [2.88, 2.88, 13.097], "face": "(0001)", "cells_in_the_ending": 1, "outer_planes_before_relaxing": "V, C at 1.1 Å, V at 2.3 Å", "on_the_relaxed_bare_face": "each element's outermost atom lies at a depth of 0.0 Å for V, 1.0 Å for C and 4.3 Å for Al", "note": "The lattice lengths are the unstrained crystal's, and the bare levels the strained film's.", "bare_work_function_eV": 4.88}, "fit": "7 cells of V₂AlC(0001) on 4 of TlInS₂(0001), with [41-50] along [11-20], in 51.1 Å² and 104 atoms; the film is strained by +0.9% and +0.9% in the plane and −0.5% along its normal", "values": {"electron_barrier_eV": 0.28, "hole_barrier_eV": 0.5, "work_of_separation_J_per_m2": 0.9, "shortest_distance_across_A": 2.64, "interface_dipole_eV": 1.05}, "standard_errors": {}, "definitions": {"electron_barrier_eV": "The substrate's conduction edge less the Fermi level.", "hole_barrier_eV": "The Fermi level less the substrate's valence edge.", "work_of_separation_J_per_m2": "The energy to part the interface into two relaxed slabs, with the film still strained.", "shortest_distance_across_A": "The shortest distance between an atom of the substrate and one of the film.", "interface_dipole_eV": "How far joining raises the film's levels against the substrate's, from where a common vacuum level puts them."}, "search": ["the learned potential PET-MAD, with D3's dispersion, relaxed 32 placings of 2 pairs of endings, and has a work of separation of 1.23 J/m² for this one", "TlInS₂(0001) is made neutral by a partly filled outer plane, and ends, before relaxing and in 2 cells of its face, in Tl, S₂ at 2.3 Å", "V₂AlC ends, before relaxing and in one cell of its face, in V, C at 1.1 Å, V at 2.3 Å"], "other_endings": ["in the same DFT with V₂AlC ending in Al, V at 2.1 Å, which ranks 0.46 J/m² behind: electron barrier −0.04 eV, hole barrier 0.82 eV, dipole +0.75 eV and work of separation 0.40 J/m², with a bare work function of 4.25 eV for V₂AlC and Al–Tl nearest across (its joined cell's furthest atom, of Tl, moved 0.50 Å; less sure, for charge in r²SCAN's own bands and a negative barrier)"], "bonding": "shortest distance across 2.64 Å (V–Tl, the film's atom first); contacts within 1.17 times their covalent radii and 0.7 Å of both atoms' shortest: V–Tl 7.8 per nm² at 2.64–2.82 Å", "structure": {"cell_A": [[-7.684, 0.0, 0.0], [3.842, -6.655, 0.0], [0.0, 0.0, 50.4]], "symbols": "Tl S S In In S S Tl Tl S S In In S S Tl Tl S S In In S S Tl Tl S S In In S S Tl Tl S S In In S S Tl Tl S S In In S S Tl Al V C V Al V C V Al V C V Al V C V Al V C V Al V C V Al V C V Al V C V Al V C V Al V C V Al V C V Al V C V Al V C V Al V C V", "substrate_atoms": 48, "positions_from_the_learned_potential_A": [[-1.89, -5.52, 7.66], [-1.94, -1.12, 9.64], [-3.83, -4.43, 9.6], [1.9, -3.34, 11.06], [-1.9, -3.32, 11.06], [0.02, -2.21, 12.5], [-1.94, -5.56, 12.5], [-1.92, -1.11, 14.78], [-3.84, -4.44, 14.78], [0.0, -2.22, 17.05], [-1.92, -5.55, 17.05], [-5.76, -3.33, 18.49], [-1.92, -3.33, 18.49], [-1.92, -1.11, 19.94], [-3.84, -4.44, 19.94], [0.0, -2.22, 22.21], [-1.92, -5.55, 22.21], [-1.93, -1.1, 24.54], [-3.83, -4.42, 24.42], [-5.69, -3.33, 25.91], [-1.99, -3.36, 25.97], [0.02, -2.2, 27.22], [-1.97, -5.54, 27.41], [-4.12, -4.76, 29.31], [-3.81, -2.2, 7.66], [-0.02, -4.44, 9.64], [-5.75, -1.1, 9.6], [-0.02, -0.01, 11.06], [0.02, -6.64, 11.06], [1.94, -5.53, 12.5], [-3.86, -2.23, 12.5], [0.0, -4.44, 14.78], [-5.76, -1.11, 14.78], [1.92, -5.55, 17.05], [-3.84, -2.22, 17.05], [0.0, 0.0, 18.49], [-3.84, 0.0, 18.49], [0.0, -4.44, 19.94], [-5.76, -1.11, 19.94], [1.92, -5.55, 22.21], [-3.84, -2.22, 22.21], [0.0, -4.46, 24.58], [-5.77, -1.11, 24.47], [-3.82, -6.58, 25.87], [-3.89, -0.04, 25.99], [1.99, -5.5, 27.38], [-3.85, -2.24, 27.41], [0.3, -2.12, 29.64], [-1.92, -0.18, 42.74], [-0.27, -0.51, 40.54], [-1.37, -1.77, 39.43], [-1.92, -0.19, 38.3], [-0.27, -0.51, 36.16], [-1.93, -0.19, 34.01], [-1.37, -1.77, 32.9], [-0.29, -0.48, 31.82], [-3.02, -5.89, 42.74], [-1.37, -6.21, 40.54], [-6.31, -0.82, 39.43], [-3.02, -5.89, 38.3], [-1.37, -6.21, 36.16], [-3.02, -5.9, 34.02], [-6.31, -0.82, 32.89], [-1.38, -6.22, 31.79], [-5.21, -3.99, 42.74], [-3.57, -4.31, 40.54], [3.02, -5.58, 39.43], [-5.21, -3.99, 38.3], [-3.56, -4.31, 36.16], [-5.22, -3.98, 34.02], [3.0, -5.56, 32.92], [-3.56, -4.31, 31.83], [-0.27, -4.94, 42.74], [1.37, -5.26, 40.54], [0.28, -6.53, 39.43], [-0.27, -4.94, 38.3], [1.38, -5.26, 36.16], [-0.27, -4.96, 34.01], [0.27, -6.53, 32.86], [1.37, -5.26, 31.8], [-2.47, -3.04, 42.74], [-0.82, -3.36, 40.54], [-1.92, -4.63, 39.43], [-2.47, -3.04, 38.3], [-0.82, -3.36, 36.16], [-2.46, -3.04, 34.02], [-1.92, -4.65, 32.91], [-0.84, -3.38, 31.86], [-4.66, -1.13, 42.74], [-3.02, -1.46, 40.54], [-4.12, -2.72, 39.43], [-4.66, -1.14, 38.3], [-3.02, -1.46, 36.16], [-4.66, -1.13, 34.0], [-4.1, -2.72, 32.9], [-3.0, -1.46, 31.79], [0.28, -2.08, 42.74], [-5.76, -2.41, 40.54], [0.82, -3.67, 39.43], [0.28, -2.09, 38.3], [-5.76, -2.41, 36.16], [0.28, -2.09, 34.01], [0.83, -3.68, 32.9], [-5.74, -2.41, 31.83]], "relaxed_positions_A": [[-1.89, -5.52, 7.66], [-1.94, -1.12, 9.64], [-3.83, -4.43, 9.6], [1.9, -3.34, 11.06], [-1.9, -3.32, 11.06], [0.02, -2.21, 12.5], [-1.94, -5.56, 12.5], [-1.92, -1.11, 14.78], [-3.84, -4.44, 14.78], [0.0, -2.22, 17.05], [-1.92, -5.55, 17.05], [-5.76, -3.33, 18.49], [-1.92, -3.33, 18.49], [-1.92, -1.11, 19.94], [-3.84, -4.44, 19.94], [0.0, -2.22, 22.21], [-1.92, -5.55, 22.21], [-1.95, -1.11, 24.53], [-3.84, -4.44, 24.39], [-5.71, -3.35, 25.89], [-2.0, -3.37, 25.94], [-0.0, -2.22, 27.22], [-1.98, -5.55, 27.39], [-4.04, -4.6, 29.28], [-3.81, -2.2, 7.66], [-0.02, -4.44, 9.64], [-5.75, -1.1, 9.6], [-0.02, -0.01, 11.06], [0.02, -6.64, 11.06], [1.94, -5.53, 12.5], [-3.86, -2.23, 12.5], [0.0, -4.44, 14.78], [-5.76, -1.11, 14.78], [1.92, -5.55, 17.05], [-3.84, -2.22, 17.05], [0.0, 0.0, 18.49], [-3.84, 0.0, 18.49], [0.0, -4.44, 19.94], [-5.76, -1.11, 19.94], [1.92, -5.55, 22.21], [-3.84, -2.22, 22.21], [-0.01, -4.47, 24.54], [-5.77, -1.11, 24.46], [-3.83, -6.6, 25.88], [-3.89, -0.03, 25.99], [1.99, -5.51, 27.38], [-3.87, -2.26, 27.39], [0.29, -2.03, 29.65], [-1.91, -0.18, 42.74], [-0.27, -0.51, 40.54], [-1.36, -1.77, 39.43], [-1.91, -0.19, 38.31], [-0.26, -0.51, 36.17], [-1.92, -0.19, 34.02], [-1.36, -1.78, 32.89], [-0.28, -0.47, 31.84], [-3.01, -5.89, 42.74], [-1.36, -6.21, 40.54], [-6.3, -0.82, 39.43], [-3.01, -5.89, 38.31], [-1.36, -6.21, 36.17], [-3.0, -5.91, 34.03], [-6.3, -0.83, 32.88], [-1.38, -6.23, 31.81], [-5.21, -3.99, 42.74], [-3.56, -4.31, 40.54], [3.03, -5.58, 39.43], [-5.2, -3.99, 38.31], [-3.56, -4.31, 36.17], [-5.21, -3.99, 34.03], [3.01, -5.56, 32.91], [-3.56, -4.32, 31.87], [-0.27, -4.94, 42.74], [1.38, -5.26, 40.54], [0.28, -6.53, 39.43], [-0.26, -4.94, 38.31], [1.38, -5.26, 36.17], [-0.26, -4.96, 34.01], [0.28, -6.53, 32.84], [1.38, -5.23, 31.81], [-2.46, -3.04, 42.74], [-0.81, -3.36, 40.54], [-1.91, -4.63, 39.43], [-2.46, -3.04, 38.31], [-0.81, -3.36, 36.17], [-2.46, -3.04, 34.02], [-1.91, -4.65, 32.9], [-0.83, -3.39, 31.85], [-4.66, -1.14, 42.74], [-3.01, -1.46, 40.54], [-4.11, -2.72, 39.43], [-4.66, -1.14, 38.31], [-3.01, -1.46, 36.17], [-4.65, -1.14, 34.01], [-4.08, -2.72, 32.89], [-2.97, -1.46, 31.81], [0.28, -2.09, 42.74], [-5.75, -2.41, 40.54], [0.83, -3.68, 39.43], [0.28, -2.09, 38.31], [-5.75, -2.41, 36.17], [0.28, -2.09, 34.02], [0.83, -3.67, 32.89], [-5.73, -2.42, 31.84]], "largest_force_eV_per_A": 0.04}, "notes_on_the_results": {"warnings": ["TlInS₂'s bare levels, and so the dipole, are those of its partly filled plane, and may be far from a real surface's. So may the line-up, where the crystals hardly bond.", "The joined cell has rearranged, moving an atom of Tl in TlInS₂ by 1.9 Å, and another search could end elsewhere.", "The crystals have begun to react or mix, and the values include that. These atoms have lost at least half of their shortest bonds to their own crystal, and are bonded to the other: 1 Tl of TlInS₂ (from S to V)."]}, "run_times": ["structure search with the learned potential PET-MAD and D3 (104 atoms): 215 s on 16 vCPUs (Intel Xeon).", "r²SCAN+rVV10 potentials and edges of a bulk crystal in our DFT code (8 atoms): 5 s on 16 vCPUs (AMD EPYC).", "HSE06 band edges of a bulk crystal in our DFT code (8 atoms): 12 s on 16 vCPUs (AMD EPYC).", "r²SCAN+rVV10 relaxation of a slab in our DFT code, 5 runs (48 to 104 atoms): 47 to 506 s each on 16 vCPUs (AMD EPYC).", "r²SCAN+rVV10 single point of a slab in our DFT code, 5 runs (48 to 104 atoms): 51 to 355 s each on 16 vCPUs (AMD EPYC, Intel Xeon)."]}